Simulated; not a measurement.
{"formula": "Pd2AsO4", "space_group": "P-1", "property": "Bader charges", "method": {"name": "r²SCAN, with Bader's analysis of the density", "program": "our DFT code", "known_error": "In our tests on over 100 crystals, our DFT code's and VASP's mean charges of an element differed by 0.01 e in the median, and by about 0.3 e at most, in perchlorates, where our DFT code's match a calculation with all the electrons."}, "notes": ["Sites are numbered by element in the order of the structure's list, and are given only where an element's atoms differ by 0.05 e or more.", "A Bader charge is not an oxidation state: in a salt it's usually smaller, and in an alloy it also counts how the atoms share the space.", "Our own script averages the atoms' charges, and gives any maximum of the density on a bond between two like atoms of a non-metal or metalloid to those atoms.", "Electrons between the atoms, as in an electride, count as an atom's unless the density has a maximum there.", "The remaining notes are on the crystal's structure and ground state.", "Without a U, r²SCAN can turn an insulating oxide or halide with moments into a metal.", "r²SCAN can give a metal moments that are too large, or that the real one lacks, and can choose the wrong order."], "caution": "The crystal's structure or ground state is in some doubt; see the notes after the results.", "structure": {"cell": {"a": 5.491, "b": 6.173, "c": 6.673, "alpha": 115.12, "beta": 98.34, "gamma": 108.93}, "sites": [["Pd", "1a", 0, 0, 0], ["Pd", "1b", 0, 0, 0.5], ["Pd", "1c", 0, 0.5, 0], ["Pd", "1e", 0.5, 0.5, 0], ["As", "2i", 0.3388, 0.6803, 0.6888], ["O", "2i", 0.0377, 0.6383, 0.7728], ["O", "2i", 0.1223, 0.8869, 0.2245], ["O", "2i", 0.3273, 0.3627, 0.6542], ["O", "2i", 0.4016, 0.1729, 0.02]], "relaxed_in": "r²SCAN", "starting_structure": "a guess, made by putting other elements into another crystal's structure, and relaxing or resizing it with learned potentials"}, "values": {"mean_charges_e": {"Pd": 1.08, "As": 1.79, "O": -0.99}, "charges_of_unlike_sites_e": {"Pd1": 1.31, "Pd2": 1.0, "Pd3": 1.0, "Pd4": 0.99, "O1": -1.06, "O2": -0.85, "O3": -1.03, "O4": -1.01}, "mean_basin_volumes_Å3": {"Pd": 14.5, "As": 15.4, "O": 11.7}}, "ground_state": {"method": "r²SCAN", "program": "our DFT code", "energy_above_hull_meV_per_atom": 135, "magnetic_order": "ferromagnetic", "kind_of_order_is_decided_in_this_method": false}, "notes_on_the_results": {"notes": ["The remaining notes are on the crystal's structure and ground state.", "The magnetic order is undecided, since the lowest states are too close to rank with confidence."]}, "run_times": {"this_property": ["Our DFT code, r²SCAN single point with Bader charges (14 atoms, 720 k-points, spin-polarised): 2.2 min on 16 vCPUs (AMD EPYC)."]}}